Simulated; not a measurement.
{"subject": "Diffusion of Cu as an interstitial along the (11-22) twin boundary of TaN (WC type)", "series": ["Interstitials diffusing along the (11-22) twin boundary of TaN (WC type), in which the moving element changes", "Diffusion of Cu as an interstitial along grain boundaries of TaN (WC type), in which the boundary changes"], "method": "Plane-wave PAW r²SCAN, at a cutoff of 510 eV, with no spin–orbit coupling, zero-point energy, tunnelling or entropy. The periodic cell has 208 sites and one defect, 9.7 Å from its images. Its size is fixed, as are the atoms at its second boundary, 14.3 Å away. The perfect crystal's cell has 128 sites, and meshes that are about as dense. The perfect crystal's lowest form was also relaxed in r²SCAN in a cell of 432 sites. That changes its lowest energy by -0.13 eV in r²SCAN, and the segregation energies count from there. PBEsol and RPBE take r²SCAN's change. The perfect crystal's barriers are still the smaller cell's. A learned potential proposed the defect's forms and the hops between them, some of several atoms at once, within about 4.5 Å of the boundary. An optimiser of ours then relaxed on r²SCAN's forces the forms that might be lowest, and the forms and saddles of the lowest routes, aiming at 0.03 eV/Å, on 4 k-points and with a Gaussian smearing of 0.25 eV. Those runs had no spin. Hops in which atoms pass from site to site in a ring round the cell were left out. Each relaxed hop was traced from end to end, in steps that move no atom by more than about 1 Å, so a short one may have no points but its ends and its top. No frequencies were calculated. Each energy is a single point on 24 k-points, with a search for lower electronic states, extrapolated from a smearing of 0.15 eV. There the program solves a few k-points and interpolates to the rest, and the search's trials take a coarser mesh. The other methods are such single points on r²SCAN's deciding structures, on 24 k-points, scaled to their own volume of TaN: PBEsol (480 eV, lengths × 0.9954) and RPBE (480 eV, lengths × 1.0098). Lengths, charges and moments are r²SCAN's. A route is a chain of hops that carries Cu on without end, at least partly along the named direction, and its migration barrier is its highest point over that defect's lowest form. Each migration barrier counts from the lowest state in its own cell, so where the boundary binds the mover it can have a higher one than the crystal and still carry more.", "known_errors": "In random cases without a gap, a second search, twice as hard and on another potential, changed the easiest direction's value by 0.03 eV on average (2% of the mean value), and by over 0.1 eV in 4 of 32, and the other direction's by 0.02 eV on average (1% of the mean value), and by over 0.1 eV in 3 of 32. In tests, mostly of metals' grain boundaries, a new search in a cell of about twice the area changed the easiest direction's value by 0.15 eV on average (8% of the mean value), and by over 0.1 eV in 7 of 12, and the other direction's by 0.13 eV on average (6% of the mean value), and by over 0.1 eV in 3 of 11. One ordered boundary or interface at 0 K isn't a real one, which is more disordered and has many routes. ", "lab_check": "Too few measurements could be compared to pass or fail our migration barriers in conducting compounds. The mean error of r²SCAN was 1.56 eV for 3 loosely measured activation energies of guests in films of TiN (205% of their size, with all of ours too high). Such measurements disagree widely, and a film may have open gaps between its grains.", "clean_boundary": {"method": "r²SCAN", "crystal": "WC type", "disorientation_deg": 103.69, "energy_J_m2": 2.874, "excess_volume_A": 0.91, "work_of_separation_J_m2": 3.83, "roomiest_hole_radius_A": 2.39, "roomiest_hole_radius_in_the_bulk_A": 1.84, "repeat_in_coincidence_cells": 1, "found_by": "A search of 1,150 trials on interatomic potentials, ranked by the learned PET-MAD, varied the grains' slide, the boundary's number of atoms and its repeat, at the crystal's composition. r²SCAN relaxed the lowest candidates, and this is the lowest of those that ended soundly, or the simplest that ties with it."}, "doubts": ["Some of these results are doubtful; see the notes after them."], "in_the_perfect_crystal": [{"defect": "Cu as an interstitial", "searched": {"PET-MAD": {"starts": 27, "forms": 5, "paths": 44}, "r²SCAN": {"forms": 2, "paths": 1}}, "forms": [{"form": "A", "Cu": {"neighbours_A": {"N": [1.86, 1.86, 1.86], "Ta": [2.35, 2.36, 2.36, 2.36, 2.36, 2.36]}, "next_atom_beyond_those_A": 3.36, "Voronoi_volume_A3": 8.2, "Bader_charge_e": -0.23}, "over_the_lowest_form_eV": {"r²SCAN": 0.0}}, {"form": "B", "Cu": {"neighbours_A": {"N": [1.79]}, "next_atom_beyond_those_A": 2.33, "Voronoi_volume_A3": 11.1, "Bader_charge_e": -0.64}, "antisites": ["Cu on N"], "atoms_between_sites": ["N"], "host_atoms_well_off_their_sites": 1, "over_the_lowest_form_eV": {"r²SCAN": 2.49}}], "main_hops": [{"hop": 1, "between_forms": ["A", "B"], "atoms_that_move_A": [["N", 1.85], ["Cu", 1.76]], "Cu_at_the_top": {"neighbours_A": {"N": [1.82]}, "next_atom_beyond_those_A": 2.22, "Voronoi_volume_A3": 10.5, "Bader_charge_e": -0.43}, "top_over_its_two_ends_eV": {"r²SCAN": [4.32, 1.83]}, "top_over_the_lowest_form_eV": {"r²SCAN": 4.32}}], "lowest_route_in_any_direction": {"hops_in_a_repeat": 2, "repeat_A": 2.93, "highest_hop": 1, "migration_barrier_eV": {"r²SCAN": 4.32, "PBEsol": 4.2, "RPBE": 3.78}}}], "at_the_boundary": [{"defect": "Cu as an interstitial", "searched": {"PET-MAD": {"starts": 96, "forms": 21, "paths": 160}, "r²SCAN": {"forms": 4, "paths": 7, "further_tops_looked_at": 2}}, "forms": [{"form": "A", "Cu": {"height_A": 0.4, "neighbours_A": {"N": [1.93]}, "next_atom_beyond_those_A": 2.39, "Voronoi_volume_A3": 14.7, "Bader_charge_e": -0.42, "moment_muB": -0.0}, "over_the_lowest_form_eV": {"r²SCAN": 0.0}}, {"form": "B", "Cu": {"height_A": 0.37, "neighbours_A": {"N": [1.87]}, "next_atom_beyond_those_A": 2.49, "Voronoi_volume_A3": 15.1, "Bader_charge_e": -0.23}, "atoms_between_sites": ["Cu", "Ta"], "host_atoms_well_off_their_sites": 1, "over_the_lowest_form_eV": {"r²SCAN": 0.58}}, {"form": "C", "Cu": {"height_A": 0.37, "neighbours_A": {"N": [1.87]}, "next_atom_beyond_those_A": 2.49, "Voronoi_volume_A3": 15.0, "Bader_charge_e": -0.23}, "atoms_between_sites": ["Cu", "Ta"], "host_atoms_well_off_their_sites": 1, "over_the_lowest_form_eV": {"r²SCAN": 0.58}}, {"form": "D", "Cu": {"height_A": 0.38, "neighbours_A": {"N": [1.92]}, "next_atom_beyond_those_A": 2.46, "Voronoi_volume_A3": 15.2, "Bader_charge_e": -0.35}, "atoms_between_sites": ["Cu", "Ta"], "host_atoms_well_off_their_sites": 1, "over_the_lowest_form_eV": {"r²SCAN": 1.57}}], "main_hops": [{"hop": 1, "between_forms": ["A", "A"], "atoms_that_move_A": [["Cu", 2.34]], "Cu_at_the_top": {"height_A": 0.26, "neighbours_A": {"N": [1.99]}, "next_atom_beyond_those_A": 2.43, "Voronoi_volume_A3": 15.0, "Bader_charge_e": -0.41}, "top_over_its_two_ends_eV": {"r²SCAN": [0.51, 0.51]}, "top_over_the_lowest_form_eV": {"r²SCAN": 0.51}}, {"hop": 2, "between_forms": ["A", "D"], "atoms_that_move_A": [["Ta", 1.78]], "Ta_at_the_top": {"height_A": 0.06, "neighbours_A": {"N": [2.07, 2.28, 2.5, 2.59], "Ta": [2.59]}, "next_atom_beyond_those_A": 2.77, "Voronoi_volume_A3": 16.0, "Bader_charge_e": 1.26}, "top_over_its_two_ends_eV": {"r²SCAN": [2.0, 0.43]}, "top_over_the_lowest_form_eV": {"r²SCAN": 2.0}}, {"hop": 3, "between_forms": ["C", "A"], "atoms_that_move_A": [["Ta", 1.86], ["Cu", 0.97]], "Cu_at_the_top": {"height_A": 0.45, "neighbours_A": {"N": [1.9, 2.23], "Ta": [2.42, 2.47]}, "next_atom_beyond_those_A": 2.63, "Voronoi_volume_A3": 14.0, "Bader_charge_e": -0.33}, "top_over_its_two_ends_eV": {"r²SCAN": [1.5, 2.09]}, "top_over_the_lowest_form_eV": {"r²SCAN": 2.09}}, {"hop": 4, "between_forms": ["D", "B"], "atoms_that_move_A": [["Cu", 4.34]], "Cu_at_the_top": {"height_A": 0.7, "neighbours_A": {"N": [2.03, 2.05]}, "next_atom_beyond_those_A": 2.45, "Voronoi_volume_A3": 13.7, "Bader_charge_e": 0.32}, "top_over_its_two_ends_eV": {"r²SCAN": [1.26, 2.24]}, "top_over_the_lowest_form_eV": {"r²SCAN": 2.82}}], "lowest_route_along_[1-100]": {"hops_in_a_repeat": 4, "repeat_A": {"[1-100]": 5.09, "[11-2-3]": 0.0}, "highest_hop": 4, "migration_barrier_eV": {"r²SCAN": 2.82, "PBEsol": 2.92, "RPBE": 2.63}}, "lowest_route_along_[11-2-3]": {"hops_in_a_repeat": 2, "repeat_A": {"[1-100]": 0.0, "[11-2-3]": 4.12}, "highest_hop": 1, "migration_barrier_eV": {"r²SCAN": 0.51, "PBEsol": 0.51, "RPBE": 0.45}}}], "result": {"in the perfect crystal": {"migration_barrier_eV": {"r²SCAN": 4.32, "PBEsol": 4.2, "RPBE": 3.78}}, "along [1-100]": {"migration_barrier_eV": {"r²SCAN": 2.82, "PBEsol": 2.92, "RPBE": 2.63}}, "along [11-2-3]": {"migration_barrier_eV": {"r²SCAN": 0.51, "PBEsol": 0.51, "RPBE": 0.45}}, "segregation_energy_eV_negative_if_bound": {"r²SCAN": -7.62, "PBEsol": -7.51, "RPBE": -7.26}, "easiest_top_over_the_lowest_state_in_the_perfect_crystal_eV": {"r²SCAN": -7.11, "PBEsol": -7.0, "RPBE": -6.81}, "easiest_direction_less_the_perfect_crystal_eV": {"r²SCAN": -3.81, "PBEsol": -3.69, "RPBE": -3.33}, "agreement": "The methods agree on the sign. In r²SCAN, PBEsol and RPBE the migration barrier is lower along the boundary. They span 0.48 eV, or 13% of the largest.", "with_the_segregation_energy_counted": {"about": "That difference plus the segregation energy is the change in the activation energy of the flux that this defect carries, while it's dilute and in equilibrium with the perfect crystal. A strongly bound one soon fills its sites, and then gains less. Another defect may carry more.", "easiest_direction_less_the_perfect_crystal_eV": {"r²SCAN": -11.42, "PBEsol": -11.2, "RPBE": -10.59}, "agreement": "The methods agree on the sign. In r²SCAN, PBEsol and RPBE that flux has a lower activation energy along the boundary. They span 0.83 eV, or 7% of the largest."}, "log10_rates": {"about": "The common logarithm of (kT/h) exp(−E/kT), per second, with that migration barrier as E. The prefactor is assumed, and entropies and correlation are left out, so it may be off by a few powers of ten. It's for a defect that is already there.", "at_100_C": {"easiest direction": {"r²SCAN": 6.0, "PBEsol": 6.0, "RPBE": 6.8, "spread": 0.8}, "perfect crystal": {"r²SCAN": -45.5, "PBEsol": -43.8, "RPBE": -38.2, "spread": 7.3}}, "at_400_C": {"easiest direction": {"r²SCAN": 9.3, "PBEsol": 9.3, "RPBE": 9.8, "spread": 0.5}, "perfect crystal": {"r²SCAN": -19.2, "PBEsol": -18.3, "RPBE": -15.2, "spread": 4.0}}}}, "structures": {"of": "Cu as an interstitial, at the boundary, relaxed in r²SCAN", "cell_A": [[5.0862, 8.2328, 0.0], [-5.0862, 8.2328, 0.0], [0.0, 0.0, 28.5734]], "boundary_at_z_A": 14.29, "symbols": "Ta N Ta Ta N Ta Ta N Ta Ta N Ta Ta N Ta Ta N Ta Ta N Ta Ta N Ta N N Ta N Ta N Ta N Ta N Ta N Ta N Ta Ta N Ta N N Ta N Ta Ta N Ta N N Ta N Ta N Ta N Ta N Ta N Ta N Ta Ta N Ta N N N N Ta N Ta N Ta N Ta N Ta N Ta N Ta Ta N Ta N N Ta N Ta Ta N Ta N N Ta N Ta N Ta N Ta N Ta N Ta N Ta Ta N Ta N N N N Ta N Ta N Ta N Ta N Ta N Ta N Ta Ta N Ta N N Ta N Ta Ta N Ta N N Ta N Ta N Ta N Ta N Ta N Ta N Ta Ta N Ta N N N N Ta N Ta N Ta N Ta N Ta N Ta N Ta Ta N Ta N N Ta N Ta Ta N Ta N N Ta N Ta N Ta N Ta N Ta N Ta N Ta Ta N Ta N N Cu", "lowest_form_A": [[1.9, 0.88, 0.98], [2.83, 2.82, 1.04], [4.6, 1.99, 1.97], [0.49, 4.05, 26.61], [2.25, 0.76, 27.53], [3.19, 2.94, 27.6], [1.9, 5.0, 0.98], [2.83, 6.94, 1.04], [4.6, 6.11, 1.97], [0.49, 8.16, 26.61], [2.25, 4.88, 27.53], [3.19, 7.05, 27.6], [1.9, 9.11, 0.98], [2.83, 11.05, 1.04], [4.6, 10.22, 1.97], [0.49, 12.28, 26.61], [2.25, 8.99, 27.53], [3.19, 11.17, 27.6], [1.9, 13.23, 0.98], [2.83, 15.17, 1.04], [4.6, 14.34, 1.97], [0.49, 16.4, 26.61], [2.25, 13.11, 27.53], [3.19, 15.29, 27.6], [0.36, 3.99, 2.12], [2.88, 0.92, 3.0], [2.03, 2.99, 3.02], [0.33, 2.0, 4.04], [4.59, 4.07, 4.05], [2.88, 3.04, 5.08], [2.04, 0.99, 5.08], [0.34, 4.1, 6.1], [4.58, 2.04, 6.11], [2.89, 1.03, 7.13], [2.04, 3.09, 7.13], [0.35, 2.08, 8.16], [4.58, 0.02, 8.16], [2.89, 3.13, 9.19], [2.05, 1.07, 9.19], [4.59, 2.11, 10.22], [0.33, 0.06, 10.22], [2.04, 3.19, 11.25], [2.89, 1.13, 11.28], [0.37, 2.18, 12.14], [4.6, 0.06, 12.31], [2.88, 3.35, 13.22], [1.9, 1.19, 13.31], [3.14, 3.23, 15.26], [2.25, 1.24, 15.35], [0.5, 2.07, 16.3], [4.72, 0.12, 16.42], [2.19, 3.18, 17.32], [3.06, 1.11, 17.33], [4.75, 2.12, 18.35], [0.5, 0.04, 18.36], [2.2, 1.07, 19.39], [3.04, 3.12, 19.39], [4.74, 0.02, 20.42], [0.5, 2.07, 20.41], [2.2, 3.08, 21.44], [3.05, 1.03, 21.44], [4.74, 2.04, 22.47], [0.5, 4.1, 22.47], [2.2, 0.98, 23.49], [3.04, 3.05, 23.49], [0.5, 2.01, 24.53], [4.76, 4.06, 24.53], [3.06, 0.93, 25.55], [2.2, 2.98, 25.57], [4.72, 1.93, 26.46], [0.36, 8.1, 2.12], [2.88, 5.04, 3.0], [2.03, 7.11, 3.02], [0.33, 6.12, 4.04], [4.59, 8.18, 4.05], [2.88, 7.16, 5.08], [2.04, 5.11, 5.08], [0.34, 8.21, 6.1], [4.58, 6.16, 6.1], [2.89, 5.15, 7.13], [2.04, 7.2, 7.13], [0.35, 6.2, 8.16], [4.58, 4.14, 8.16], [2.89, 7.25, 9.18], [2.05, 5.19, 9.18], [4.59, 6.23, 10.22], [0.34, 4.18, 10.22], [2.03, 7.31, 11.23], [2.9, 5.26, 11.25], [0.38, 6.3, 12.15], [4.6, 4.19, 12.3], [2.84, 7.48, 13.23], [1.98, 5.35, 13.26], [3.18, 7.36, 15.26], [2.27, 5.42, 15.33], [0.49, 6.28, 16.29], [4.71, 4.23, 16.41], [2.2, 7.31, 17.31], [3.05, 5.24, 17.32], [4.75, 6.22, 18.35], [0.5, 4.16, 18.36], [2.2, 5.19, 19.39], [3.04, 7.24, 19.39], [4.74, 4.13, 20.41], [0.5, 6.19, 20.41], [2.2, 7.2, 21.44], [3.05, 5.14, 21.44], [4.74, 6.15, 22.47], [0.5, 8.21, 22.47], [2.2, 5.1, 23.49], [3.04, 7.16, 23.49], [0.5, 6.12, 24.53], [4.76, 8.17, 24.53], [3.06, 5.05, 25.55], [2.2, 7.1, 25.57], [4.72, 6.04, 26.46], [0.36, 12.22, 2.12], [2.88, 9.16, 3.0], [2.03, 11.22, 3.02], [0.33, 10.23, 4.04], [4.59, 12.3, 4.05], [2.88, 11.28, 5.08], [2.04, 9.22, 5.08], [0.34, 12.33, 6.1], [4.58, 10.28, 6.1], [2.89, 9.26, 7.13], [2.04, 11.32, 7.13], [0.34, 10.31, 8.16], [4.58, 8.25, 8.16], [2.89, 11.37, 9.18], [2.04, 9.3, 9.18], [4.59, 10.34, 10.22], [0.33, 8.29, 10.22], [2.03, 11.42, 11.24], [2.89, 9.37, 11.26], [0.36, 10.41, 12.15], [4.6, 8.31, 12.3], [2.78, 11.57, 13.22], [1.89, 9.41, 13.3], [3.11, 11.47, 15.25], [2.23, 9.51, 15.33], [0.48, 10.35, 16.26], [4.72, 8.34, 16.42], [2.18, 11.42, 17.3], [3.05, 9.35, 17.33], [4.75, 10.34, 18.36], [0.49, 8.29, 18.36], [2.2, 9.3, 19.39], [3.04, 11.36, 19.38], [4.74, 8.25, 20.41], [0.5, 10.31, 20.41], [2.2, 11.32, 21.44], [3.05, 9.26, 21.44], [4.74, 10.27, 22.47], [0.5, 12.33, 22.47], [2.2, 9.22, 23.49], [3.04, 11.28, 23.49], [0.5, 10.24, 24.53], [4.76, 12.29, 24.53], [3.06, 9.16, 25.55], [2.2, 11.21, 25.57], [4.72, 10.16, 26.46], [0.36, 16.34, 2.12], [2.88, 13.27, 3.0], [2.03, 15.34, 3.02], [0.33, 14.35, 4.04], [4.59, 16.42, 4.05], [2.88, 15.39, 5.08], [2.04, 13.34, 5.08], [0.34, 16.45, 6.1], [4.58, 14.39, 6.11], [2.89, 13.38, 7.13], [2.04, 15.44, 7.13], [0.35, 14.43, 8.16], [4.58, 12.37, 8.16], [2.89, 15.48, 9.19], [2.04, 13.42, 9.19], [4.59, 14.46, 10.22], [0.33, 12.41, 10.22], [2.04, 15.54, 11.25], [2.88, 13.48, 11.28], [0.36, 14.55, 12.15], [4.6, 12.41, 12.3], [2.83, 15.7, 13.24], [1.88, 13.53, 13.3], [3.16, 15.59, 15.27], [2.24, 13.62, 15.33], [0.49, 14.47, 16.26], [4.71, 12.47, 16.45], [2.2, 15.53, 17.31], [3.04, 13.48, 17.32], [4.75, 14.47, 18.36], [0.49, 12.4, 18.34], [2.2, 13.42, 19.38], [3.04, 15.47, 19.39], [4.74, 12.36, 20.41], [0.5, 14.42, 20.41], [2.2, 15.43, 21.44], [3.05, 13.38, 21.44], [4.74, 14.38, 22.47], [0.5, 16.44, 22.47], [2.2, 13.33, 23.49], [3.04, 15.4, 23.49], [0.5, 14.36, 24.53], [4.76, 16.41, 24.53], [3.06, 13.28, 25.55], [2.2, 15.33, 25.57], [4.72, 14.28, 26.46], [0.39, 4.1, 14.69]], "top_of_the_easiest_route_A": [[1.9, 0.88, 0.98], [2.83, 2.82, 1.04], [4.6, 1.99, 1.97], [0.49, 4.05, 26.61], [2.25, 0.76, 27.53], [3.19, 2.94, 27.6], [1.9, 5.0, 0.98], [2.83, 6.94, 1.04], [4.6, 6.11, 1.97], [0.49, 8.16, 26.61], [2.25, 4.88, 27.53], [3.19, 7.05, 27.6], [1.9, 9.11, 0.98], [2.83, 11.05, 1.04], [4.6, 10.22, 1.97], [0.49, 12.28, 26.61], [2.25, 8.99, 27.53], [3.19, 11.17, 27.6], [1.9, 13.23, 0.98], [2.83, 15.17, 1.04], [4.6, 14.34, 1.97], [0.49, 16.4, 26.61], [2.25, 13.11, 27.53], [3.19, 15.29, 27.6], [0.36, 3.98, 2.12], [2.88, 0.92, 3.0], [2.03, 2.99, 3.02], [0.32, 1.99, 4.04], [4.58, 4.06, 4.05], [2.88, 3.03, 5.08], [2.04, 0.98, 5.08], [0.34, 4.08, 6.1], [4.58, 2.03, 6.1], [2.88, 1.01, 7.13], [2.03, 3.07, 7.13], [0.34, 2.06, 8.16], [4.58, 0.0, 8.16], [2.88, 3.11, 9.19], [2.04, 1.05, 9.19], [4.58, 2.09, 10.22], [0.33, 0.03, 10.22], [2.02, 3.16, 11.25], [2.88, 1.11, 11.27], [0.36, 2.14, 12.15], [4.59, 0.04, 12.29], [2.82, 3.34, 13.24], [1.91, 1.15, 13.3], [3.18, 3.26, 15.27], [2.24, 1.32, 15.32], [0.47, 2.15, 16.26], [4.72, 0.14, 16.43], [2.2, 3.22, 17.29], [3.05, 1.15, 17.32], [4.75, 2.14, 18.35], [0.5, 0.07, 18.35], [2.2, 1.09, 19.38], [3.04, 3.14, 19.38], [4.74, 0.04, 20.42], [0.51, 2.09, 20.41], [2.2, 3.1, 21.44], [3.05, 1.04, 21.44], [4.74, 2.05, 22.47], [0.51, 4.11, 22.47], [2.2, 0.99, 23.49], [3.05, 3.06, 23.49], [0.5, 2.01, 24.53], [4.76, 4.07, 24.53], [3.06, 0.94, 25.55], [2.2, 2.98, 25.57], [4.72, 1.93, 26.46], [0.36, 8.1, 2.12], [2.88, 5.04, 3.0], [2.03, 7.1, 3.02], [0.32, 6.11, 4.04], [4.58, 8.18, 4.05], [2.88, 7.15, 5.08], [2.04, 5.1, 5.08], [0.34, 8.2, 6.1], [4.58, 6.14, 6.1], [2.88, 5.13, 7.13], [2.03, 7.19, 7.13], [0.34, 6.18, 8.16], [4.58, 4.12, 8.16], [2.88, 7.23, 9.18], [2.04, 5.16, 9.18], [4.59, 6.2, 10.22], [0.34, 4.15, 10.2], [2.03, 7.29, 11.24], [2.88, 5.23, 11.26], [0.37, 6.29, 12.13], [4.58, 4.16, 12.31], [2.83, 7.46, 13.24], [1.93, 5.32, 13.31], [3.2, 7.38, 15.26], [2.3, 5.46, 15.34], [0.54, 6.35, 16.35], [4.73, 4.27, 16.42], [2.23, 7.34, 17.33], [3.07, 5.27, 17.33], [4.77, 6.25, 18.35], [0.5, 4.19, 18.35], [2.21, 5.21, 19.39], [3.05, 7.26, 19.39], [4.74, 4.15, 20.41], [0.51, 6.21, 20.42], [2.2, 7.22, 21.44], [3.05, 5.16, 21.44], [4.75, 6.17, 22.47], [0.51, 8.23, 22.47], [2.2, 5.11, 23.49], [3.05, 7.17, 23.49], [0.5, 6.13, 24.53], [4.76, 8.18, 24.53], [3.06, 5.05, 25.55], [2.2, 7.1, 25.57], [4.72, 6.05, 26.46], [0.36, 12.22, 2.12], [2.88, 9.15, 3.0], [2.03, 11.22, 3.02], [0.32, 10.23, 4.04], [4.58, 12.29, 4.05], [2.88, 11.27, 5.08], [2.04, 9.21, 5.08], [0.34, 12.32, 6.1], [4.58, 10.26, 6.1], [2.88, 9.25, 7.13], [2.03, 11.3, 7.13], [0.34, 10.29, 8.16], [4.58, 8.23, 8.16], [2.88, 11.34, 9.18], [2.04, 9.28, 9.18], [4.58, 10.31, 10.21], [0.32, 8.27, 10.21], [2.0, 11.38, 11.23], [2.88, 9.34, 11.26], [0.34, 10.39, 12.15], [4.6, 8.28, 12.31], [2.75, 11.49, 13.2], [1.87, 9.4, 13.3], [3.08, 11.43, 15.25], [2.23, 9.47, 15.34], [0.48, 10.37, 16.26], [4.73, 8.39, 16.42], [2.19, 11.43, 17.31], [3.06, 9.37, 17.33], [4.76, 10.37, 18.34], [0.5, 8.32, 18.37], [2.21, 9.33, 19.39], [3.05, 11.38, 19.38], [4.75, 8.27, 20.41], [0.51, 10.33, 20.42], [2.2, 11.34, 21.44], [3.05, 9.28, 21.44], [4.75, 10.28, 22.47], [0.51, 12.34, 22.47], [2.2, 9.23, 23.49], [3.05, 11.29, 23.49], [0.5, 10.25, 24.53], [4.76, 12.3, 24.53], [3.06, 9.17, 25.55], [2.2, 11.22, 25.57], [4.72, 10.16, 26.46], [0.36, 16.33, 2.12], [2.88, 13.27, 3.0], [2.03, 15.34, 3.02], [0.32, 14.34, 4.04], [4.58, 16.41, 4.05], [2.88, 15.38, 5.08], [2.04, 13.33, 5.08], [0.34, 16.43, 6.1], [4.58, 14.38, 6.1], [2.88, 13.36, 7.13], [2.03, 15.42, 7.13], [0.34, 14.41, 8.16], [4.58, 12.35, 8.16], [2.88, 15.46, 9.19], [2.04, 13.4, 9.18], [4.58, 14.43, 10.22], [0.32, 12.38, 10.22], [2.03, 15.5, 11.25], [2.88, 13.44, 11.27], [0.37, 14.51, 12.16], [4.55, 12.34, 12.26], [2.84, 15.68, 13.24], [1.92, 13.5, 13.31], [3.21, 15.57, 15.27], [2.21, 13.63, 15.34], [0.5, 14.5, 16.27], [4.71, 12.49, 16.42], [2.21, 15.56, 17.3], [3.05, 13.49, 17.33], [4.76, 14.49, 18.37], [0.5, 12.42, 18.35], [2.2, 13.44, 19.38], [3.05, 15.49, 19.39], [4.75, 12.38, 20.41], [0.51, 14.44, 20.41], [2.2, 15.45, 21.44], [3.05, 13.39, 21.44], [4.75, 14.4, 22.47], [0.51, 16.46, 22.47], [2.2, 13.34, 23.49], [3.05, 15.41, 23.49], [0.5, 14.36, 24.53], [4.76, 16.42, 24.53], [3.06, 13.29, 25.55], [2.2, 15.34, 25.57], [4.72, 14.28, 26.46], [-0.26, 4.88, 14.54]]}, "notes_on_the_results": {"doubts": ["For Cu as an interstitial, in the perfect crystal: its route in any direction passes a form with an atom on another element's site, and such routes weren't sought systematically."]}, "run_times": ["search for forms and paths on the learned potential PET-MAD (209 atoms): 7,727 s on 16 vCPUs (AMD EPYC).", "r²SCAN relaxations of forms, paths and saddles in the DFT code, 13 runs (209 atoms): 37 to 7,905 s each on 16 vCPUs (AMD EPYC, Intel Xeon).", "search for forms and paths on the learned potential PET-MAD, 9 runs (129 to 209 atoms): 2 to 1,204 s each on 8 vCPUs (AMD EPYC, Intel Xeon).", "r²SCAN single point, with a search for lower electronic states, in the DFT code, 11 runs (129 to 433 atoms): 50 to 509 s each on one H100.", "PBEsol stresses of the perfect crystal, for its lattice, in the DFT code (2 atoms): 7 s on 16 vCPUs (AMD EPYC).", "PBEsol single point, with a search for lower electronic states, in the DFT code, 5 runs (129 to 209 atoms): 27 to 42 s each on one H100.", "RPBE stresses of the perfect crystal, for its lattice, in the DFT code (2 atoms): 10 s on 16 vCPUs (AMD EPYC).", "RPBE single point, with a search for lower electronic states, in the DFT code, 5 runs (129 to 209 atoms): 25 to 55 s each on one H100.", "r²SCAN single point, with a search for lower electronic states, in the DFT code, 5 runs (128 to 208 atoms): 491 to 5,314 s each on 16 vCPUs (AMD EPYC, Intel Xeon).", "PBEsol single point, with a search for lower electronic states, in the DFT code, 2 runs (128 to 208 atoms): 308 to 922 s each on 16 vCPUs (AMD EPYC).", "RPBE single point, with a search for lower electronic states, in the DFT code, 2 runs (128 to 208 atoms): 261 to 1,080 s each on 16 vCPUs (AMD EPYC).", "r²SCAN relaxations of forms, paths and saddles in the DFT code, 3 runs (129 atoms): 853 to 2,140 s each on 8 vCPUs (AMD EPYC, Intel Xeon).", "r²SCAN relaxation (129 atoms): 352 s on 8 vCPUs (Intel Xeon).", "r²SCAN relaxation (433 atoms): 31 s on one H100."]}